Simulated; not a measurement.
{"reaction": "Pt(CH3)2(cod) + Br → Pt(cyclo[CH2CH2CHCHCH2CHCHCH])(CH3)2 + HBr", "what": "Abstraction in the gas: Br takes H from C.", "abbreviations": {"cod": "1,5-cyclooctadiene, C8H12"}, "about": "One reaction of two uncharged molecules in the gas. The first is a precursor for atomic layer or chemical vapour deposition, a fragment of one or the product of its earlier exchanges, and the other a co-reactant, etchant, by-product or radical that it may meet. Such reactions run where doses overlap, and are only analogues of those on a surface. The reaction was listed by rule, so the same pair may react faster in another way, and its molecules may never have been made. Each is taken as a monomer, though some, such as BH3 and many of Al's, dimerise. Formulas show which atoms are joined, and no multiple bonds.", "method": {"program": "PySCF 2.15.1, in Gaussian basis sets with density fitting. Elements beyond Kr have scalar-relativistic core potentials, and lighter ones no relativity.", "search": "The learned potential OrbMol-v2 searched each molecule's shapes, conformers and spins. It sought the path from random guesses with the bonds half made, and by drawing the free molecules together, and followed each saddle down on both sides. Isomers of one complex are taken to interconvert freely.", "structures": "The lowest few forms of each molecule and the lowest path's saddles were relaxed in ωB97X-D3(BJ), in def2-TZVP with def2-SVP on C and H. So were that path's intermediates, and the reactants' complex and the deepest one where the potential binds them by over 34 kJ/mol, in one whole spin. That functional also gave the harmonic vibrations (by finite differences), the dipoles, the Mayer bond orders and the Hirshfeld charges, whose free atoms are spherical, spin-restricted Hartree–Fock ones.", "energies": "Single points on those structures in def2-TZVPD, with no counterpoise correction. ωB97M-V is the main method, and each molecule has the spin that is lowest in it. Open shells are unrestricted, and so is a singlet saddle, pair's complex or molecule with a partly filled d shell, where ωB97X-D3(BJ) finds that lower. Those states were tested for stability only in that functional, from which the others start. The d⁰ molecules of Cr, Ru and Os were tested too, unless a doubt says otherwise, but are taken as open shells only where all four functionals prefer that by 8 kJ/mol or more, since exact exchange favours it. Other singlet molecules are restricted and untested. r²SCAN has no exact exchange, and usually puts barriers too low. Spin–orbit coupling is left out, but for the levels of free O, OH and halogen atoms, which are from separate first-order PBE0 runs in our DFT code.", "thermal_terms": "Ideal gases at 1 bar, of rigid rotors with unscaled harmonic vibrations, each in one conformer. The entropy of modes under about 100 cm⁻¹ is damped by Grimme's formula. All the methods share these terms.", "rates": "Transition-state theory from the free reactants over each saddle, with Eckart's tunnelling. That is in series with their meeting, as hard spheres 5 Å across, and with the products' parting, by detailed balance with such a meeting (or for a single product, with its falling apart at kT/h). They're forward rates, in the limit of high pressure, with any complex in a steady state. An error of 10 kJ/mol changes one eightfold at 300 °C. The shared entropies' error can be tenfold too, and isn't in the spread."}, "known_errors": ["Against measurements on small molecules, ωB97M-V missed three of our five marks. Its reaction enthalpies are off by 7 kJ/mol on average (8%) in 27 cases with no transition metal, which passed, and by 20 (24%) in 14 with one, which missed. Its 16 rates of abstraction are off threefold on average, which passed. Its 12 other rates are off twentyfold, and their changes between like cases by 106%, which missed. The worst are its only two of transition metals: Ti(NMe2)4 with NH3 is ten million times too slow, for no known reason, and Fe(CO)4 with H2, which changes spin, 20,000 times too fast. Its 20 activation energies are off by 7 kJ/mol (42%), which missed. In that order CCSD(T), which lacks that Ti case, is off by 6%, 16%, elevenfold, eightfold and 21%. Four more cases have no calculated rate. Nearly all the rates are of silanes and germanes, and none is of Mo, W, Ru, Rh or Ir, nor of an exchange between centres, a silylation, an addition to an oxo or a transfer of O.", "In 47 random cases with a rate, most of them small, a separate search from other random starts gave one over ten times higher in 1 (2%), by 300,000 times, and over ten times lower in 2.", "DFT refines only the potential's lowest saddle for a stage, unless that fails. "], "molecules": {"Pt(CH3)2(cod)": {"spin": "singlet", "reacting_bonds": ["C–H 1.11 Å, order 0.94"], "charges_e": ["Pt +0.36", "C -0.07"], "dipole_D": 3.82, "symmetry_number": 2}, "Br": {"spin": "doublet", "dipole_D": 0.0, "symmetry_number": 1}, "Pt(cyclo[CH2CH2CHCHCH2CHCHCH])(CH3)2": {"spin": "doublet", "charges_e": ["Pt +0.35"], "dipole_D": 3.62, "symmetry_number": 1}, "HBr": {"spin": "singlet", "reacting_bonds": ["Br–H 1.42 Å, order 0.99"], "charges_e": ["Br -0.10"], "dipole_D": 0.95, "symmetry_number": 1}}, "reaction_enthalpy_at_298_K_kJ_mol": {"ωB97M-V": 15.6, "PW6B95-D3(BJ)": 1.7, "PBE0-D3(BJ)": 0.8, "r²SCAN-D4": -14.4, "range": "30.0 kJ/mol, 369% of their mean size", "signs": "differ"}, "of_which_zero_point_kJ_mol": -21.1, "reaction_entropy_at_298_K_J_mol_K": 39.5, "ωB97M-V_reaction_free_energy_at_1_bar_kJ_mol": {"100 °C": 0.9, "200 °C": -3.3, "300 °C": -7.5, "400 °C": -11.8}, "paths": [{"whole_spin": "doublet", "tries": 176, "path": "The lowest found. A lower one may exist.", "stages": [{"saddle_between": "the reactants' complex and the products' complex, by descents on the potential, whose saddle is like this one", "imaginary_mode_cm-1": "902i", "enthalpy_over_the_free_reactants_at_298_K_kJ_mol": {"ωB97M-V": 7.4, "PW6B95-D3(BJ)": -14.1, "PBE0-D3(BJ)": -25.1, "r²SCAN-D4": -42.8, "range": "50.2 kJ/mol, 225% of their mean size", "signs": "differ"}, "of_which_zero_point_kJ_mol": -19.7, "entropy_at_298_K_J_mol_K": -110.8, "parting": ["C–H 1.46 Å, order 0.36"], "forming": ["Br–H 1.59 Å, order 0.66"], "charge_on_the_first_reactants_atoms_e": 0.21, "spin_on_them": 0.7, "structure_Å": "Pt 0.00 0.00 0.00; C 1.26 -0.01 -1.62; H 2.25 -0.44 -1.39; H 1.42 1.01 -2.03; H 0.81 -0.61 -2.42; C -1.12 1.37 -1.04; H -1.18 1.12 -2.11; H -2.14 1.47 -0.65; H -0.64 2.36 -0.97; C -1.60 -0.51 1.50; H -2.52 -0.41 0.93; C -0.96 0.65 1.91; H -1.44 1.59 1.65; C 0.15 0.76 2.93; H -0.27 0.81 3.94; H 0.65 1.72 2.75; C 1.19 -0.37 2.85; H 0.87 -1.25 3.42; H 2.13 -0.03 3.32; C 1.51 -0.80 1.42; H 2.47 -0.47 1.02; C 0.91 -1.88 0.77; H 1.44 -2.34 -0.07; C -0.24 -2.63 1.28; H 0.34 -3.52 2.28; H -0.60 -3.42 0.60; C -1.33 -1.91 2.06; H -1.06 -1.85 3.13; H -2.25 -2.50 2.02; Br 0.87 -4.37 3.51"}], "lowest_complexes_found": [{"what": "the reactants' complex", "enthalpy_over_the_free_reactants_at_298_K_kJ_mol": {"ωB97M-V": -97.9, "PW6B95-D3(BJ)": -104.4, "PBE0-D3(BJ)": -106.5, "r²SCAN-D4": -116.6, "range": "18.7 kJ/mol, 18% of their mean size", "signs": "agree"}, "entropy_at_298_K_J_mol_K": -120.1, "parting": ["C–H 1.10 Å, order 0.93"], "forming": ["Br–H 2.84 Å, order 0.00"], "other_bonds_between_the_two": ["Pt–Br 2.59 Å, order 0.73"], "charge_on_the_first_reactants_atoms_e": 0.29, "spin_on_them": 0.67}]}], "rates": {"°C": [100, 200, 300, 400], "log10_rate_constant_cm3_per_molecule_and_s": {"ωB97M-V": [-13.3, -13.0, -12.8, -12.6], "PW6B95-D3(BJ)": [-10.4, -10.7, -10.8, -10.9], "PBE0-D3(BJ)": [-9.6, -9.8, -10.0, -10.1], "r²SCAN-D4": [-9.6, -9.5, -9.5, -9.5], "range": [3.7, 3.5, 3.3, 3.1]}, "ωB97M-V_log10_chance_per_collision": [-3.8, -3.5, -3.3, -3.1], "ωB97M-V_limited_at_300_°C_by": "a saddle", "ωB97M-V_tunnelling_factor_at_the_highest_saddle": [1.0, 1.0, 1.0, 1.0]}, "run_times": ["search over shapes, conformers and spins, with the learned potential OrbMol-v2, 2 runs (28 to 29 atoms): 116 to 180 s each on 16 vCPUs (AMD EPYC).", "ωB97X-D3(BJ) relaxations and vibrations, and single points in four functionals, in PySCF, 2 runs (28 to 29 atoms): 2,460 to 5,615 s each on 8 vCPUs (AMD EPYC).", "ωB97X-D3(BJ) relaxations and vibrations, and single points in four functionals, in PySCF, 2 runs (1 to 2 atoms): 7 to 10 s each on 4 vCPUs (AMD EPYC).", "search over shapes, conformers and spins, with the learned potential OrbMol-v2 (2 atoms): 14 s on 4 vCPUs (AMD EPYC).", "search for a reaction's path, with the learned potential OrbMol-v2, 2 runs (30 atoms): 1,853 to 2,255 s each on 16 vCPUs (AMD EPYC).", "ωB97X-D3(BJ) saddle search and vibrations, and single points in four functionals, in PySCF (30 atoms): 5,260 s on 16 vCPUs (AMD EPYC).", "ωB97X-D3(BJ) relaxation of a complex, its vibrations, and single points in four functionals, in PySCF (30 atoms): 5,175 s on 16 vCPUs (AMD EPYC)."]}